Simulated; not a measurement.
{"material": "Fm-3m NbN(100) on P-3m1 Ge₂Sb₂Te₅(0001)", "family": "metals on semiconductors and insulators", "design": {"substrate": "Ge2Sb2Te5", "film": "NbN", "fit": 1}, "method": "One abrupt interface between two stoichiometric slabs in vacuum, at 0 K, with the film strained to the substrate. Indices are on the axes of each space group's standard setting. Each crystal was relaxed beforehand in r²SCAN+rVV10 in VASP. The learned potential PET-MAD ranked its faces and endings, and with D3 chose the arrangement, and but for magnetic metals and some other magnets set the film's thinning and inner displacements and each slab's far face, which DFT holds as they are. r²SCAN+rVV10 in our DFT code (PAW, 480 eV, dipole correction) relaxed up to 6 Å on each side of the interface, and the same atoms of each slab alone, for up to three pairs of endings. The values are those of the pair with the highest work of separation less the cost of its two cuts, which is the potential's less what the bare slabs gain in DFT. Band edges are those of the unstrained bulk crystals in HSE06, plus any spin–orbit shift from r²SCAN in VASP, lined up by the atoms' potentials in each slab's middle, and followed to the interface along any field there.", "check_against_measurements": {"summary": "The barriers were compared with published measurements on 249 pairs, whatever face was measured and with a pair's two barriers related by its measured gap, and were 0.45 eV off for electrons and 0.53 for holes (root mean square), with the largest misses on wide gaps. Their differences between two substrates under one metal beat predicting none, though for electrons only narrowly without the gaps of over 5 eV, but those between two metals on one substrate didn't: they were 0.44 eV off against 0.38, though 70% of those measured at 0.2 eV or more had the right sign. The works were compared with those of 62 pairs, mostly from liquid drops on ceramics or glass and then raised by 28% (the median by which the solid metals' calculated surface energies exceed their liquids' measured surface tensions), and were 0.76 J/m² too high on average, most of all on nitrides, SiC and diamond, and their differences were worse than predicting none (1.04 against 0.54 J/m²). The dipole is unchecked. Where two metals' barriers were calculated to differ by 0.65 eV or more, the measured difference was typically a third of that, so a ranking of metals is the calculation's, and may not hold in real contacts. The 25 electron barriers that were calculated at 0.6 eV or less, with 1.5 eV or more for holes, were 0.5 eV too low on average. About a fifth of the library was added after this comparison: most of its magnets, ordered alloys and semimetals, every crystal of over 24 atoms, and those with Pr, Nd or a noble gas. Eleven electron barriers with those metals, seven of them Cr's, were then 0.77 eV off, or 0.43 without Cr on BN, which was 2.2 eV too low. Three more were stopped unfinished.", "properties": {"electron barrier": {"bar": "missed, with an error in a change of substrate of 0.63 eV, against a bar of 0.40 and 1.31 for predicting no change", "least_change_taken_as_resolved": "0.65 eV"}, "hole barrier": {"bar": "missed, with an error in a change of substrate of 0.80 eV, against a bar of 0.40 and 1.71 for predicting no change", "least_change_taken_as_resolved": "0.8 eV"}}, "failed": {"a barrier's change between two metals on one substrate": "an error of 0.44 eV, against a bar of 0.40 and 0.38 for predicting no change", "work of separation": "an error in a change of 1.04 J/m², against a bar of 0.45 and 0.54 for predicting no change"}}, "known_limit": "Against measurements of liquid metals on crystals with a gap, this method's works of separation did worse than predicting no change. They are those of ideal, clean faces, and can be many times the measured ones, above all on diamond, SiC and nitrides.", "warnings": ["Spin–orbit coupling may close or invert Ge₂Sb₂Te₅'s gap, which these edges don't allow for, so they may be out by a few tenths of an eV.", "Ge₂Sb₂Te₅ is a small ordered cell, which stands for a crystal whose mixed atoms are usually disordered. Its gap and band edges may differ from a random one's by a few tenths of an eV.", "Nothing tests how far the two crystals would react in time, or whether this interface could be grown. Other faces, endings or oxygen contents can give very different values."], "caution": "Some of these results are doubtful; see the notes after them.", "substrate": {"formula": "Ge2Sb2Te5", "space_group": "P-3m1", "lattice_lengths_A": [4.243, 4.243, 17.33], "face": "(0001)", "cells_in_the_ending": 1, "outer_planes_before_relaxing": "Te, Sb at 1.7 Å", "on_the_relaxed_bare_face": "each element's outermost atom lies at a depth of 0.0 Å for Te, 1.7 Å for Sb and 5.4 Å for Ge", "hse06_gap_eV": 0.33, "r2scan_rvv10_gap_without_spin_orbit_coupling_eV": 0.37, "spin_orbit_coupling_included": true, "bare_ionisation_energy_eV": 4.65, "bare_electron_affinity_eV": 4.32}, "film": {"formula": "NbN", "space_group": "Fm-3m", "lattice_lengths_A": [4.404, 4.404, 4.404], "face": "(100)", "cells_in_the_ending": 1, "outer_planes_before_relaxing": "NbN, NbN at 2.2 Å", "on_the_relaxed_bare_face": "each element's outermost atom lies at a depth of 0.0 Å for N and 0.5 Å for Nb", "note": "The lattice lengths are the unstrained crystal's, and the bare levels the strained film's.", "bare_work_function_eV": 3.22}, "fit": "5 cells of NbN(100) on 3 of Ge₂Sb₂Te₅(0001), with [001] along [11-20], in 46.8 Å² and 114 atoms; the film is strained by +0.1% and −3.7% in the plane and +0.9% along its normal", "values": {"electron_barrier_eV": -0.23, "hole_barrier_eV": 0.57, "work_of_separation_J_per_m2": 0.71, "shortest_distance_across_A": 3.07, "interface_dipole_eV": -0.87}, "standard_errors": {"electron_barrier_eV": 0.23, "hole_barrier_eV": 0.23, "interface_dipole_eV": 0.23}, "definitions": {"electron_barrier_eV": "The substrate's conduction edge less the Fermi level.", "hole_barrier_eV": "The Fermi level less the substrate's valence edge.", "work_of_separation_J_per_m2": "The energy to part the interface into two relaxed slabs, with the film still strained.", "shortest_distance_across_A": "The shortest distance between an atom of the substrate and one of the film.", "interface_dipole_eV": "How far joining raises the film's levels against the substrate's, from where a common vacuum level puts them.", "standard_errors": "Rough allowances for tied endings, a field in a slab, charge in r²SCAN's bands or a semimetal's gap on the k-mesh. They aren't statistical, and leave out the method's own error."}, "search": ["the learned potential PET-MAD, with D3's dispersion, relaxed 32 placings, and has a work of separation of 0.80 J/m² for this one", "Ge₂Sb₂Te₅ ends, before relaxing and in one cell of its face, in Te, Sb at 1.7 Å", "NbN ends, before relaxing and in one cell of its face, in NbN, NbN at 2.2 Å"], "other_endings": [], "bonding": "shortest distance across 3.07 Å (N–Te, the film's atom first); contacts within 1.17 times their covalent radii and 0.7 Å of both atoms' shortest: Nb–Te 6.4 per nm² at 3.08–3.17 Å", "structure": {"cell_A": [[4.243, 0.0, 0.0], [-2.122, 11.024, 0.0], [0.0, 0.0, 60.48]], "symbols": "Te Sb Te Ge Te Ge Te Sb Te Te Sb Te Ge Te Ge Te Sb Te Te Sb Te Ge Te Ge Te Sb Te Te Sb Te Ge Te Ge Te Sb Te Te Sb Te Ge Te Ge Te Sb Te Te Sb Te Ge Te Ge Te Sb Te Nb N Nb N Nb N Nb N Nb N Nb N Nb N Nb N Nb N Nb N Nb N Nb N Nb N Nb N Nb N Nb N Nb N Nb N Nb N Nb N Nb N Nb N Nb N Nb N Nb N Nb N Nb N Nb N Nb N Nb N", "substrate_atoms": 54, "positions_from_the_learned_potential_A": [[2.12, 1.23, 7.33], [0.01, 0.0, 9.04], [0.0, 2.45, 11.05], [2.12, 1.22, 12.71], [0.0, 0.0, 14.43], [0.0, 2.45, 16.15], [2.12, 1.22, 17.81], [0.0, 0.0, 19.84], [0.0, 2.45, 21.54], [2.12, 1.22, 24.65], [0.0, 0.0, 26.36], [0.0, 2.45, 28.39], [2.12, 1.22, 30.04], [0.0, 0.0, 31.76], [0.0, 2.45, 33.48], [2.07, 1.23, 35.26], [-2.06, 11.01, 37.16], [0.27, 2.43, 38.95], [0.0, 4.9, 7.33], [2.13, 3.68, 9.04], [2.12, 6.13, 11.05], [0.0, 4.9, 12.71], [2.12, 3.67, 14.43], [2.12, 6.12, 16.15], [0.0, 4.9, 17.81], [2.12, 3.67, 19.84], [2.12, 6.12, 21.54], [0.0, 4.9, 24.65], [2.12, 3.67, 26.36], [2.12, 6.12, 28.39], [0.0, 4.9, 30.04], [2.12, 3.67, 31.76], [2.12, 6.12, 33.48], [0.11, 4.87, 35.22], [2.12, 3.67, 37.14], [1.95, 6.18, 38.92], [2.12, 8.58, 7.33], [0.01, 7.35, 9.04], [0.0, 9.8, 11.05], [2.12, 8.57, 12.71], [0.0, 7.35, 14.43], [0.0, 9.8, 16.15], [2.12, 8.57, 17.81], [0.0, 7.35, 19.84], [0.0, 9.8, 21.54], [2.12, 8.57, 24.65], [0.0, 7.35, 26.36], [0.0, 9.8, 28.39], [2.12, 8.57, 30.04], [0.0, 7.35, 31.76], [0.0, 9.8, 33.48], [2.04, 8.59, 35.22], [-0.09, 7.35, 37.15], [-0.11, 9.7, 38.92], [1.36, 0.13, 52.85], [3.49, 0.13, 53.15], [3.48, 0.14, 50.93], [1.36, 0.14, 50.71], [1.36, 0.13, 48.54], [3.48, 0.13, 48.54], [3.49, 0.1, 46.43], [1.37, 0.3, 46.23], [1.37, 0.28, 43.94], [3.49, 0.12, 44.16], [3.48, 0.2, 41.98], [1.35, 0.24, 41.74], [1.36, 4.54, 52.85], [-0.76, 4.54, 53.15], [-0.76, 4.55, 50.93], [1.36, 4.54, 50.71], [1.36, 4.54, 48.54], [-0.77, 4.54, 48.54], [-0.75, 4.52, 46.43], [1.37, 4.73, 46.23], [1.36, 4.72, 43.94], [-0.76, 4.53, 44.15], [-0.75, 4.67, 41.97], [1.36, 4.58, 41.77], [3.49, 2.33, 52.85], [1.36, 2.34, 53.15], [1.36, 2.34, 50.93], [3.48, 2.34, 50.71], [3.48, 2.34, 48.54], [1.36, 2.34, 48.54], [1.36, 2.56, 46.43], [3.48, 2.31, 46.24], [3.48, 2.3, 43.98], [1.36, 2.51, 44.16], [1.29, 2.39, 41.95], [3.41, 2.44, 41.82], [1.36, 8.95, 52.85], [-0.76, 8.95, 53.15], [-0.76, 8.95, 50.93], [1.36, 8.95, 50.71], [1.36, 8.95, 48.54], [-0.77, 8.95, 48.54], [-0.77, 9.09, 46.44], [1.35, 9.0, 46.18], [1.37, 9.0, 43.9], [-0.76, 9.03, 44.12], [-0.7, 9.11, 41.89], [1.43, 9.02, 41.72], [-0.76, 6.74, 52.85], [1.36, 6.75, 53.15], [1.36, 6.75, 50.93], [-0.77, 6.75, 50.71], [-0.77, 6.75, 48.54], [1.36, 6.75, 48.54], [1.39, 6.91, 46.43], [-0.74, 6.81, 46.23], [-0.73, 6.76, 43.9], [1.39, 6.87, 44.14], [1.43, 6.77, 41.89], [-0.68, 6.87, 41.72]], "relaxed_positions_A": [[2.12, 1.23, 7.33], [0.01, 0.0, 9.04], [0.0, 2.45, 11.05], [2.12, 1.22, 12.71], [0.0, 0.0, 14.43], [0.0, 2.45, 16.15], [2.12, 1.22, 17.81], [0.0, 0.0, 19.84], [0.0, 2.45, 21.54], [2.12, 1.22, 24.65], [0.0, 0.0, 26.36], [0.0, 2.45, 28.39], [2.12, 1.22, 30.04], [0.0, 0.0, 31.76], [0.0, 2.45, 33.48], [2.1, 1.21, 35.2], [-2.0, 11.04, 37.15], [0.21, 2.41, 38.93], [0.0, 4.9, 7.33], [2.13, 3.68, 9.04], [2.12, 6.13, 11.05], [0.0, 4.9, 12.71], [2.12, 3.67, 14.43], [2.12, 6.12, 16.15], [0.0, 4.9, 17.81], [2.12, 3.67, 19.84], [2.12, 6.12, 21.54], [0.0, 4.9, 24.65], [2.12, 3.67, 26.36], [2.12, 6.12, 28.39], [0.0, 4.9, 30.04], [2.12, 3.67, 31.76], [2.12, 6.12, 33.48], [0.06, 4.87, 35.16], [2.07, 3.67, 37.12], [2.04, 6.13, 38.91], [2.12, 8.58, 7.33], [0.01, 7.35, 9.04], [0.0, 9.8, 11.05], [2.12, 8.57, 12.71], [0.0, 7.35, 14.43], [0.0, 9.8, 16.15], [2.12, 8.57, 17.81], [0.0, 7.35, 19.84], [0.0, 9.8, 21.54], [2.12, 8.57, 24.65], [0.0, 7.35, 26.36], [0.0, 9.8, 28.39], [2.12, 8.57, 30.04], [0.0, 7.35, 31.76], [0.0, 9.8, 33.48], [2.08, 8.56, 35.18], [-0.05, 7.36, 37.14], [-0.06, 9.7, 38.88], [1.34, 0.22, 52.87], [3.46, 0.22, 53.17], [3.46, 0.23, 50.94], [1.34, 0.23, 50.73], [1.33, 0.22, 48.56], [3.46, 0.22, 48.56], [3.47, 0.1, 46.47], [1.34, 0.28, 46.23], [1.34, 0.27, 43.91], [3.46, 0.21, 44.2], [3.45, 0.23, 41.99], [1.32, 0.28, 41.59], [1.34, 4.63, 52.87], [-0.78, 4.63, 53.17], [-0.79, 4.64, 50.94], [1.34, 4.64, 50.73], [1.33, 4.63, 48.56], [-0.79, 4.63, 48.56], [-0.78, 4.51, 46.44], [1.34, 4.77, 46.23], [1.33, 4.79, 43.96], [-0.79, 4.52, 44.13], [-0.8, 4.75, 41.98], [1.32, 4.54, 41.75], [3.46, 2.43, 52.87], [1.34, 2.43, 53.17], [1.34, 2.43, 50.94], [3.46, 2.43, 50.73], [3.46, 2.43, 48.56], [1.33, 2.43, 48.56], [1.34, 2.57, 46.45], [3.46, 2.32, 46.25], [3.45, 2.31, 43.98], [1.33, 2.52, 44.11], [1.29, 2.35, 41.92], [3.41, 2.48, 41.82], [1.34, 9.04, 52.87], [-0.78, 9.04, 53.17], [-0.79, 9.05, 50.94], [1.34, 9.05, 50.73], [1.33, 9.04, 48.56], [-0.79, 9.04, 48.56], [-0.77, 9.04, 46.48], [1.35, 9.06, 46.11], [1.35, 9.14, 43.88], [-0.78, 9.02, 44.04], [-0.75, 9.21, 41.85], [1.38, 9.02, 41.71], [-0.78, 6.84, 52.87], [1.34, 6.84, 53.17], [1.34, 6.84, 50.94], [-0.79, 6.84, 50.73], [-0.79, 6.84, 48.56], [1.33, 6.84, 48.56], [1.34, 6.98, 46.45], [-0.78, 6.79, 46.24], [-0.77, 6.75, 43.94], [1.35, 6.98, 44.11], [1.38, 6.74, 41.9], [-0.74, 6.96, 41.74]], "largest_force_eV_per_A": 0.067}, "notes_on_the_results": {"warnings": ["The Fermi level has reached r²SCAN's own conduction band, whose carriers hold it back, so the barriers are less sure. The edges are read just behind the relaxed atoms.", "A negative barrier's size isn't reliable, since the edges were corrected after the charge had settled, and the k-mesh misses the band's extremum. It means that there is little or no barrier, and that the other is about the gap."]}, "run_times": ["structure search with the learned potential PET-MAD and D3 (114 atoms): 121 s on 16 vCPUs (Intel Xeon).", "r²SCAN+rVV10 potentials and edges of a bulk crystal in our DFT code (9 atoms): 9 s on 16 vCPUs (AMD EPYC).", "HSE06 band edges of a bulk crystal in our DFT code (9 atoms): 17 s on 16 vCPUs (AMD EPYC).", "r²SCAN+rVV10 relaxation of a slab in our DFT code, 3 runs (54 to 114 atoms): 58 to 1,102 s each on 16 vCPUs (AMD EPYC).", "r²SCAN+rVV10 single point of a slab in our DFT code, 3 runs (54 to 114 atoms): 63 to 376 s each on 16 vCPUs (AMD EPYC)."]}